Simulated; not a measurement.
{"reaction": "WOF4 + BH3 → WH(BH2O)F4", "what": "Addition in the gas: the B–H bond of BH3 adds across W=O, with H going to W.", "about": "One reaction of two uncharged molecules in the gas. The first is a precursor for atomic layer or chemical vapour deposition, a fragment of one or the product of its earlier exchanges, and the other a co-reactant, etchant, by-product or radical that it may meet. Such reactions run where doses overlap, and are only analogues of those on a surface. The reaction was listed by rule, so the same pair may react faster in another way, and its molecules may never have been made. Each is taken as a monomer, though some, such as BH3 and many of Al's, dimerise. Formulas show which atoms are joined, and no multiple bonds.", "method": {"program": "PySCF 2.15.1, in Gaussian basis sets with density fitting. Elements beyond Kr have scalar-relativistic core potentials, and lighter ones no relativity.", "search": "The learned potential OrbMol-v2 searched each molecule's shapes, conformers and spins. It sought the path from random guesses with the bonds half made, and by drawing the free molecules together, and followed each saddle down on both sides. Isomers of one complex are taken to interconvert freely.", "structures": "The lowest few forms of each molecule and the lowest path's saddles were relaxed in ωB97X-D3(BJ), in def2-TZVP with def2-SVP on C and H. So were that path's intermediates, and the reactants' complex and the deepest one where the potential binds them by over 34 kJ/mol, in one whole spin. That functional also gave the harmonic vibrations (by finite differences), the dipoles, the Mayer bond orders and the Hirshfeld charges, whose free atoms are spherical, spin-restricted Hartree–Fock ones. A structure that is marked as repeated is ωB97X-V's instead, as are its vibrations.", "energies": "Single points on those structures in def2-TZVPD, with no counterpoise correction. ωB97M-V is the main method, and each molecule has the spin that is lowest in it. Open shells are unrestricted, and so is a singlet saddle, pair's complex or molecule with a partly filled d shell, where ωB97X-D3(BJ) finds that lower. Those states were tested for stability only in that functional, from which the others start. The d⁰ molecules of Cr, Ru and Os were tested too, unless a doubt says otherwise, but are taken as open shells only where all four functionals prefer that by 8 kJ/mol or more, since exact exchange favours it. Other singlet molecules are restricted and untested. r²SCAN has no exact exchange, and usually puts barriers too low. Spin–orbit coupling is left out, but for the levels of free O, OH and halogen atoms, which are from separate first-order PBE0 runs in our DFT code.", "CCSD(T)": "On restricted Hartree–Fock orbitals with a frozen core, in def2-TZVPP, plus MP2's change on going to def2-QZVPP. It isn't extrapolated to a complete basis. Transition metals' outer s and p shells, and the d shells of Ga to Br and In to I, are correlated in these valence bases with no counterpoise correction, which overbinds their saddles and complexes (by up to 26 kJ/mol, or 39%, in a few tests in MP2).", "thermal_terms": "Ideal gases at 1 bar, of rigid rotors with unscaled harmonic vibrations, each in one conformer. The entropy of modes under about 100 cm⁻¹ is damped by Grimme's formula. All the methods share these terms.", "rates": "Transition-state theory from the free reactants over each saddle, with Eckart's tunnelling. That is in series with their meeting, as hard spheres 5 Å across, and with the products' parting, by detailed balance with such a meeting (or for a single product, with its falling apart at kT/h). They're forward rates, in the limit of high pressure, with any complex in a steady state. An error of 10 kJ/mol changes one eightfold at 300 °C. The shared entropies' error can be tenfold too, and isn't in the spread."}, "known_errors": ["Against measurements on small molecules, ωB97M-V missed three of our five marks. Its reaction enthalpies are off by 7 kJ/mol on average (8%) in 27 cases with no transition metal, which passed, and by 20 (24%) in 14 with one, which missed. Its 16 rates of abstraction are off threefold on average, which passed. Its 12 other rates are off twentyfold, and their changes between like cases by 106%, which missed. The worst are its only two of transition metals: Ti(NMe2)4 with NH3 is ten million times too slow, for no known reason, and Fe(CO)4 with H2, which changes spin, 20,000 times too fast. Its 20 activation energies are off by 7 kJ/mol (42%), which missed. In that order CCSD(T), which lacks that Ti case, is off by 6%, 16%, elevenfold, eightfold and 21%. Four more cases have no calculated rate. Nearly all the rates are of silanes and germanes, and none is of Mo, W, Ru, Rh or Ir, nor of an exchange between centres, a silylation, an addition to an oxo or a transfer of O.", "In 47 random cases with a rate, most of them small, a separate search from other random starts gave one over ten times higher in 1 (2%), by 300,000 times, and over ten times lower in 2.", "DFT refines only the potential's lowest saddle for a stage, unless that fails. "], "molecules": {"WOF4": {"spin": "singlet", "charges_e": ["W +1.01"], "dipole_D": 0.39, "symmetry_number": 4}, "BH3": {"spin": "singlet", "reacting_bonds": ["B–H 1.20 Å, order 0.98"], "charges_e": ["B +0.18"], "dipole_D": 0.0, "symmetry_number": 6}, "WH(BH2O)F4": {"spin": "singlet", "reacting_bonds": ["W–H 1.71 Å, order 0.95", "B–O 1.36 Å, order 0.99"], "charges_e": ["W +0.89", "B +0.27"], "dipole_D": 3.02, "symmetry_number": 1}}, "the_parted_bond_in_the_product": "B–H 3.50 Å, order 0.00", "reaction_enthalpy_at_298_K_kJ_mol": {"ωB97M-V": -24.8, "PW6B95-D3(BJ)": -28.0, "PBE0-D3(BJ)": -27.2, "r²SCAN-D4": -28.0, "CCSD(T)": -3.2, "range": "24.8 kJ/mol, 112% of their mean size", "signs": "agree"}, "of_which_zero_point_kJ_mol": 9.9, "reaction_entropy_at_298_K_J_mol_K": -115.8, "ωB97M-V_reaction_free_energy_at_1_bar_kJ_mol": {"100 °C": 19.0, "200 °C": 31.5, "300 °C": 43.9, "400 °C": 56.3}, "paths": [{"whole_spin": "singlet", "tries": 192, "path": "The lowest found. A lower one may exist.", "stages": [{"saddle_between": "the reactants' complex and an intermediate with both the old and the new bonds, by descents in DFT", "imaginary_mode_cm-1": "159i", "enthalpy_over_the_free_reactants_at_298_K_kJ_mol": {"ωB97M-V": 1.1, "PW6B95-D3(BJ)": -5.2, "PBE0-D3(BJ)": -6.5, "r²SCAN-D4": -10.6, "CCSD(T)": 7.3, "range": "17.9 kJ/mol, of values near zero", "signs": "differ"}, "of_which_zero_point_kJ_mol": 11.1, "entropy_at_298_K_J_mol_K": -130.2, "parting": ["B–H 1.21 Å, order 0.90"], "forming": ["W–H 2.56 Å, order 0.08", "B–O 1.89 Å, order 0.32"], "charge_on_the_first_reactants_atoms_e": 0.16, "structure_Å": "W 0.00 0.00 0.00; F 1.48 1.04 -0.37; F 1.26 -1.19 0.64; F -0.84 1.62 0.24; F -1.05 -0.68 1.35; O -0.40 -0.66 -1.51; B -2.28 -0.58 -1.67; H -2.35 0.14 -2.62; H -2.50 -1.76 -1.76; H -2.49 -0.07 -0.59"}, {"saddle_between": "an intermediate with both the old and the new bonds and the product, by descents in DFT", "imaginary_mode_cm-1": "99i", "enthalpy_over_the_free_reactants_at_298_K_kJ_mol": {"ωB97M-V": -5.7, "PW6B95-D3(BJ)": -6.4, "PBE0-D3(BJ)": -8.0, "r²SCAN-D4": -10.6, "CCSD(T)": 12.3, "range": "22.9 kJ/mol, 266% of their mean size", "signs": "differ"}, "of_which_zero_point_kJ_mol": 8.4, "entropy_at_298_K_J_mol_K": -125.5, "parting": ["B–H 2.39 Å, order 0.03"], "forming": ["W–H 1.74 Å, order 0.91", "B–O 1.39 Å, order 1.00"], "charge_on_the_first_reactants_atoms_e": -0.06, "structure_Å": "W 0.00 0.00 0.00; F -0.03 1.48 1.10; F -0.91 -0.89 1.33; F 0.79 1.14 -1.21; F 1.53 -0.94 0.53; O -0.37 -1.22 -1.32; B -1.50 -1.20 -2.12; H -2.43 -1.87 -1.78; H -1.47 -0.54 -3.12; H -1.60 0.51 -0.45"}], "lowest_complexes_found": [{"what": "an intermediate with both the old and the new bonds", "enthalpy_over_the_free_reactants_at_298_K_kJ_mol": {"ωB97M-V": -39.5, "PW6B95-D3(BJ)": -50.8, "PBE0-D3(BJ)": -55.0, "r²SCAN-D4": -58.8, "range": "19.3 kJ/mol, 38% of their mean size", "signs": "agree"}, "entropy_at_298_K_J_mol_K": -144.0, "parting": ["B–H 1.33 Å, order 0.52"], "forming": ["W–H 1.92 Å, order 0.44", "B–O 1.54 Å, order 0.64"], "other_bonds_between_the_two": ["W–B 2.44 Å, order 0.29"], "charge_on_the_first_reactants_atoms_e": 0.09}]}], "rates": {"°C": [100, 200, 300, 400], "log10_rate_constant_cm3_per_molecule_and_s": {"ωB97M-V": [-13.5, -13.3, -13.2, -13.1], "PW6B95-D3(BJ)": [-12.7, -12.7, -12.8, -12.7], "PBE0-D3(BJ)": [-12.5, -12.6, -12.6, -12.6], "r²SCAN-D4": [-12.0, -12.2, -12.3, -12.4], "CCSD(T)": [-14.9, -14.5, -14.2, -14.0], "range": [2.9, 2.3, 1.9, 1.6]}, "ωB97M-V_log10_chance_per_collision": [-4.2, -4.1, -4.1, -4.0], "ωB97M-V_limited_at_300_°C_by": "a saddle", "ωB97M-V_tunnelling_factor_at_the_highest_saddle": [1.0, 1.0, 1.0, 1.0]}, "doubts": ["A single product has to lose its energy in collisions, so at a reactor's low pressure the rate can be far lower, or the product may fall apart in another way.", "Some of these results are doubtful; see the notes after them."], "notes_on_the_results": {"doubts": ["Its highest saddle lies below the free reactants in electronic energy, where transition-state theory overstates the rate. No barrier was sought on the way into the complex before it."]}, "run_times": ["search over shapes, conformers and spins, with the learned potential OrbMol-v2, 3 runs (4 to 10 atoms): 12 to 44 s each on 4 vCPUs (AMD EPYC, Intel Xeon).", "ωB97X-D3(BJ) relaxations and vibrations, and single points in four functionals, in PySCF, 2 runs (6 to 10 atoms): 185 to 937 s each on 8 vCPUs (AMD EPYC).", "ωB97X-D3(BJ) relaxations and vibrations, and single points in four functionals, in PySCF (4 atoms): 14 s on 4 vCPUs (AMD EPYC).", "search for a reaction's path, with the learned potential OrbMol-v2, 2 runs (10 atoms): 173 to 299 s each on 16 vCPUs (AMD EPYC).", "ωB97X-D3(BJ) saddle search and vibrations, and single points in four functionals, in PySCF, 2 runs (10 atoms): 1,750 to 1,838 s each on 8 vCPUs (AMD EPYC).", "ωB97X-D3(BJ) relaxation of a complex, its vibrations, and single points in four functionals, in PySCF, 2 runs (10 atoms): 512 to 675 s each on 8 vCPUs (AMD EPYC).", "ωB97X-V relaxation of a complex, its vibrations, and single points in four functionals, in PySCF (10 atoms): 653 s on 32 vCPUs (Intel Xeon).", "CCSD(T) in a triple-zeta basis, and MP2 in that and a quadruple-zeta one, in PySCF, 3 runs (10 atoms): 1,045 to 2,086 s each on 16 vCPUs (AMD EPYC).", "CCSD(T) in a triple-zeta basis, and MP2 in that and a quadruple-zeta one, in PySCF (6 atoms): 486 s on 8 vCPUs (AMD EPYC).", "CCSD(T) in a triple-zeta basis, and MP2 in that and a quadruple-zeta one, in PySCF (4 atoms): 5 s on 4 vCPUs (AMD EPYC)."]}